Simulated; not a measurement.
{"series": "Reactions with CH3CH(CH3)OH in the gas: protolysis, by its H–CH3CH(CH3)O, at a precursor's C2H5", "what_changes": "the precursor, which may be a fragment of one or the product of its earlier exchanges, and may never have been made", "about": "These values are gathered from the members' own records, and the series may have further members that aren't given here. A pair of members is compared in the methods that have both. The methods disagree on it if two put it in opposite orders, each by more than any stated margin, and it's otherwise too close to tell if one is within that margin. Signs are counted likewise. A percentage is null where the mean size is within the margin. Agreement between methods doesn't show that they're right.", "quantities": [{"quantity": "the reaction's enthalpy at 298 K, in kJ/mol", "methods_and_checks": ["Single points in def2-TZVPD in PySCF, on ωB97X-D3(BJ) structures (or in a few cases ωB97X-V's) that the learned potential OrbMol-v2 proposed, with harmonic thermal terms. Each is one reaction of free molecules in the gas, which was listed by rule, and the pair may react faster in another way. Against measurements on small molecules, ωB97M-V missed three of our five marks. Its reaction enthalpies are off by 7 kJ/mol on average (8%) in 27 cases with no transition metal, which passed, and by 20 (24%) in 14 with one, which missed. Its 16 rates of abstraction are off threefold on average, which passed. Its 12 other rates are off twentyfold, and their changes between like cases by 106%, which missed. The worst are its only two of transition metals: Ti(NMe2)4 with NH3 is ten million times too slow, for no known reason, and Fe(CO)4 with H2, which changes spin, 20,000 times too fast. Its 20 activation energies are off by 7 kJ/mol (42%), which missed. In that order CCSD(T), which lacks that Ti case, is off by 6%, 16%, elevenfold, eightfold and 21%. Four more cases have no calculated rate. Nearly all the rates are of silanes and germanes, and none is of Mo, W, Ru, Rh or Ir, nor of an exchange between centres, a silylation, an addition to an oxo or a transfer of O."], "members": [{"member": "Ru(C2H5)Cp(CO)2 + CH3CH(CH3)OH → Ru(CH3CH(CH3)O)Cp(CO)2 + C2H6 (Cp is cyclopentadienyl, C5H5)", "note": "Its own record has doubts.", "ωB97M-V": 10.0, "PW6B95-D3(BJ)": 7.4, "PBE0-D3(BJ)": 16.7, "r²SCAN-D4": 4.4}, {"member": "Zn(C2H5)2 + CH3CH(CH3)OH → Zn(CH3CH(CH3)O)(C2H5) + C2H6", "ωB97M-V": -77.0, "PW6B95-D3(BJ)": -80.2, "PBE0-D3(BJ)": -75.0, "r²SCAN-D4": -84.7}], "agreement": {"margin": 4.0, "all methods": {"on_each_member's_sign": {"agree": 2, "disagree": 0}, "on_each_pair's_order": {"agree": 1, "disagree": 0}}, "PW6B95-D3(BJ) against ωB97M-V": {"on_each_member's_sign": {"agree": 2, "disagree": 0}, "on_each_pair's_order": {"agree": 1, "disagree": 0}, "mean_difference": -2.9, "mean_absolute_difference_as_percent_of_the_mean_size": 6.7, "mean_absolute_difference_in_changes_between_members_as_percent_of_their_mean_size": 0.7}, "PBE0-D3(BJ) against ωB97M-V": {"on_each_member's_sign": {"agree": 2, "disagree": 0}, "on_each_pair's_order": {"agree": 1, "disagree": 0}, "mean_difference": 4.35, "mean_absolute_difference_as_percent_of_the_mean_size": 10.0, "mean_absolute_difference_in_changes_between_members_as_percent_of_their_mean_size": 5.4}, "r²SCAN-D4 against ωB97M-V": {"on_each_member's_sign": {"agree": 2, "disagree": 0}, "on_each_pair's_order": {"agree": 1, "disagree": 0}, "mean_difference": -6.65, "mean_absolute_difference_as_percent_of_the_mean_size": 15.3, "mean_absolute_difference_in_changes_between_members_as_percent_of_their_mean_size": 2.4}}}, {"quantity": "the enthalpy of the fastest path's highest saddle over the free reactants at 298 K, in kJ/mol", "methods_and_checks": ["Single points in def2-TZVPD in PySCF, on ωB97X-D3(BJ) structures (or in a few cases ωB97X-V's) that the learned potential OrbMol-v2 proposed, with harmonic thermal terms. Each is one reaction of free molecules in the gas, which was listed by rule, and the pair may react faster in another way. Against measurements on small molecules, ωB97M-V missed three of our five marks. Its reaction enthalpies are off by 7 kJ/mol on average (8%) in 27 cases with no transition metal, which passed, and by 20 (24%) in 14 with one, which missed. Its 16 rates of abstraction are off threefold on average, which passed. Its 12 other rates are off twentyfold, and their changes between like cases by 106%, which missed. The worst are its only two of transition metals: Ti(NMe2)4 with NH3 is ten million times too slow, for no known reason, and Fe(CO)4 with H2, which changes spin, 20,000 times too fast. Its 20 activation energies are off by 7 kJ/mol (42%), which missed. In that order CCSD(T), which lacks that Ti case, is off by 6%, 16%, elevenfold, eightfold and 21%. Four more cases have no calculated rate. Nearly all the rates are of silanes and germanes, and none is of Mo, W, Ru, Rh or Ir, nor of an exchange between centres, a silylation, an addition to an oxo or a transfer of O."], "members": [{"member": "Ru(C2H5)Cp(CO)2 + CH3CH(CH3)OH → Ru(CH3CH(CH3)O)Cp(CO)2 + C2H6 (Cp is cyclopentadienyl, C5H5)", "note": "Its own record has doubts.", "ωB97M-V": 150.7, "PW6B95-D3(BJ)": 157.2, "PBE0-D3(BJ)": 143.1, "r²SCAN-D4": 143.6}, {"member": "Zn(C2H5)2 + CH3CH(CH3)OH → Zn(CH3CH(CH3)O)(C2H5) + C2H6", "ωB97M-V": 57.3, "PW6B95-D3(BJ)": 58.2, "PBE0-D3(BJ)": 49.2, "r²SCAN-D4": 40.3}], "agreement": {"margin": 4.0, "all methods": {"on_each_member's_sign": {"agree": 2, "disagree": 0}, "on_each_pair's_order": {"agree": 1, "disagree": 0}}, "PW6B95-D3(BJ) against ωB97M-V": {"on_each_member's_sign": {"agree": 2, "disagree": 0}, "on_each_pair's_order": {"agree": 1, "disagree": 0}, "mean_difference": 3.7, "mean_absolute_difference_as_percent_of_the_mean_size": 3.6, "mean_absolute_difference_in_changes_between_members_as_percent_of_their_mean_size": 6.0}, "PBE0-D3(BJ) against ωB97M-V": {"on_each_member's_sign": {"agree": 2, "disagree": 0}, "on_each_pair's_order": {"agree": 1, "disagree": 0}, "mean_difference": -7.85, "mean_absolute_difference_as_percent_of_the_mean_size": 7.5, "mean_absolute_difference_in_changes_between_members_as_percent_of_their_mean_size": 0.5}, "r²SCAN-D4 against ωB97M-V": {"on_each_member's_sign": {"agree": 2, "disagree": 0}, "on_each_pair's_order": {"agree": 1, "disagree": 0}, "mean_difference": -12.0, "mean_absolute_difference_as_percent_of_the_mean_size": 11.6, "mean_absolute_difference_in_changes_between_members_as_percent_of_their_mean_size": 10.6}}}]}